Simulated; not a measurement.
{"formula": "Ta3Mn8Ga", "space_group": "P3m1", "property": "orbital make-up of the electronic states", "method": {"name": "r²SCAN, with Löwdin's projections of the states", "program": "our DFT code", "known_error": "In our tests on 61 crystals, our DFT code and VASP agreed within 0.05 eV on a centre and 1 point on a share nine times in ten, but another choice of orbitals often changes a share by 10 to 60% of itself, and typically moves a centre by 0.1 eV, or by 0.3 for an early metal's d and 0.7 for a metal's p."}, "notes": ["Our DFT code projects the states on free atoms' orbitals, made orthogonal by Löwdin's method, and our own script averages over energy, so counts and shares are approximate.", "A shell's centre is the mean energy of the middle 80% of its filled states, over all its element's atoms, and its marks are the means around their 10% and 90% points. Its count includes its share of the bonds, so a formally empty shell has one too.", "Energies are from the Fermi level, and states are counted down to −12 eV, or −17 for Ta 5d, Ga 4s and Ga 4p. A shell may have gaps between its marks, so its centre is a mean and needn't be a level. Weight in a distant band can pull a mark far out, and the centre too.", "Densities of states are of both spins, and are converged to about 5%, except beside narrow peaks and in dips. Those at the Fermi level are averaged over about 0.1 eV, so beside a steep edge they take in its tail.", "The rest of the states lies in shells that aren't named, such as most elements' outer s, or in no orbital, as between the atoms. Most metals' empty p shells aren't projected on, so their neighbours' counts and shares take in part of that weight.", "These states are calculated without spin–orbit coupling, which would split Ta 5d.", "The remaining notes are on the crystal's structure and ground state.", "A non-collinear magnetic order, of which none was calculated, may be lower.", "r²SCAN can give a metal moments that are too large, or that the real one lacks, and can choose the wrong order."], "caution": "The crystal's structure or ground state is in some doubt; see the notes after the results.", "values": {"filled_shells": {"Ta 5d": {"electrons_per_atom": 4.1, "centre_eV": -2.36, "lower_mark_eV": -4.7, "upper_mark_eV": -0.6}, "Mn 3d": {"electrons_per_atom": 5.8, "centre_eV": -2.57, "lower_mark_eV": -4.3, "upper_mark_eV": -0.7}, "Ga 4s": {"electrons_per_atom": 1.2, "centre_eV": -7.39, "lower_mark_eV": -9.0, "upper_mark_eV": -2.8}, "Ga 4p": {"electrons_per_atom": 2.7, "centre_eV": -3.67, "lower_mark_eV": -6.1, "upper_mark_eV": -1.1}}, "states_at_the_fermi_level_per_eV_per_atom": 0.58, "mean_states_per_eV_per_atom_in_ranges_from_the_fermi_level": {"−1.5 to 0 eV": 0.97, "−0.3 to 0 eV": 0.69, "0 to 0.3 eV": 0.65, "0 to 1.5 eV": 0.96}, "shares_at_the_fermi_level_percent": {"Mn 3d": 61, "Ta 5d": 25, "Ga 4p": 2, "the rest": 12}, "states_at_the_fermi_level_per_eV_per_atom_of_its_element": {"Ta 5d": 0.59, "Mn 3d": 0.53, "Ga 4s": 0.022, "Ga 4p": 0.12}}, "structure": {"cell": {"a": 4.899, "c": 7.914}, "sites": [["Ta", "1a", 0, 0, 0], ["Ta", "1a", 0, 0, 0.3687], ["Ta", "1b", "1/3", "2/3", 0.5093], ["Mn", "1c", "2/3", "1/3", 0.426], ["Mn", "1c", "2/3", "1/3", 0.9299], ["Mn", "3d", 0.4945, 0.5055, 0.18], ["Mn", "3d", 0.8374, 0.1626, 0.6814], ["Ga", "1b", "1/3", "2/3", 0.8701]], "relaxed_in": "r²SCAN", "starting_structure": "a guess, made by putting other elements into another crystal's structure, and relaxing or resizing it with learned potentials"}, "ground_state": {"method": "r²SCAN", "program": "our DFT code", "energy_above_hull_meV_per_atom": 60, "magnetic_order": "antiferromagnetic"}, "notes_on_the_results": {"notes": ["Within 1.5 eV of the Fermi level the density of states, per eV and atom and averaged over about 0.1 eV, is highest (1.21) at −1.40 eV. Within 1.5 eV of the Fermi level it is lowest (0.58) at the Fermi level.", "The remaining notes are on the crystal's structure and ground state.", "In its magnetic order, a distortion strains the crystal by up to 1.0% and shifts atoms by up to 0.07 Å, which is averaged out in the structure that is given."]}, "run_times": {"this_property": ["Our DFT code, r²SCAN single point with density of states (24 atoms, 320 k-points, 1,764-point k-mesh for the density of states, spin-polarised): 8.5 min on 16 vCPUs (AMD EPYC)."]}}